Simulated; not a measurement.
{"material": "amorphous Ge₂₂Ga₁₂Si₈Se₃₈.₃S₁₉.₇", "family": "chalcogenide glasses", "design": {"Ge": 22, "As": 0, "Sb": 0, "Si": 8, "Ga": 12, "chalcogens": {"Se": 66, "S": 34}}, "nominal_atomic_percent": {"Ge": 22, "Ga": 12, "Si": 8, "Se": 38.28, "S": 19.72}, "method": "One small cell of this glass, which a learned potential quenched from the melt. r²SCAN-D3 in the DFT code relaxed the atoms without spin, in a cell whose volume the potential had set, and HSE06 was run on the result. A gap lies between a cell's highest filled and lowest empty levels at Γ. The gap without tail states leaves about four orbitals per hundred atoms out of each band. The formation energy is from the elements' crystals, with no correction. The quench is many orders of magnitude faster than any real melt's, and the glass has no hydrogen or pores, so a deposited film may be denser or lighter. This composition may crystallise or unmix when it is really melted. In tests r²SCAN-D3 lowered the potential's resting cells by 20 to 75 meV/atom, so the potential's structures are approximate.", "check_against_measurements": "None of these values has been checked against measurements.", "atoms_in_the_cell": {"Ga": 10, "Ge": 18, "S": 16, "Se": 31, "Si": 7}, "shows_crystalline_order": false, "formation_energy_ev_per_atom": -0.4, "r2scan_gap_ev": 1.235, "r2scan_gap_without_tail_states_ev": 2.141, "hse06_gap_ev": 1.65, "hse06_gap_without_tail_states_ev": 2.583, "relaxation": {"converged": true, "steps": 11, "energy_change_ev": -1.869, "largest_force_left_ev_per_angstrom": 0.053}, "structure_from_the_learned_potential": {"cubic_cell_side_angstrom": 12.989, "positions_angstrom": {"Ga": [[8.587, 2.176, 1.936], [9.348, 7.546, 3.196], [0.392, 2.272, 0.597], [6.361, 1.082, 9.176], [3.572, 6.528, 1.436], [6.349, 11.145, 7.14], [10.465, 12.83, 0.48], [8.713, 11.131, 2.435], [3.317, 0.226, 7.312], [6.808, 0.88, 12.664]], "Ge": [[3.872, 11.2, 10.192], [0.401, 0.077, 10.663], [5.571, 8.009, 5.271], [7.888, 3.728, 10.311], [2.012, 11.573, 4.4], [11.7, 0.425, 4.445], [12.244, 7.272, 4.467], [11.615, 9.783, 4.773], [3.966, 9.443, 3.776], [6.444, 11.394, 12.906], [5.47, 0.323, 3.633], [4.647, 6.678, 10.249], [0.542, 10.575, 7.813], [2.561, 4.556, 12.378], [2.392, 2.121, 4.228], [2.296, 10.001, 0.48], [6.717, 6.164, 4.04], [12.413, 4.495, 4.47]], "S": [[0.391, 8.247, 8.326], [9.632, 4.063, 2.6], [9.71, 0.296, 2.853], [5.173, 1.788, 7.284], [9.346, 9.728, 4.143], [1.511, 0.578, 5.888], [12.038, 3.84, 12.605], [7.405, 7.191, 2.143], [7.29, 3.051, 4.973], [12.135, 7.658, 11.68], [7.606, 12.585, 5.808], [12.546, 10.87, 10.068], [11.403, 7.24, 2.354], [9.489, 8.066, 9.241], [9.005, 6.195, 5.218], [4.166, 8.707, 1.476]], "Se": [[11.289, 10.927, 6.807], [6.202, 8.508, 10.877], [4.094, 6.74, 6.697], [4.141, 5.071, 3.33], [4.83, 5.458, 12.555], [6.18, 2.026, 1.792], [6.295, 11.175, 2.476], [2.72, 2.373, 0.184], [0.057, 2.286, 3.082], [11.364, 5.037, 9.184], [1.779, 4.45, 10.142], [5.698, 2.392, 11.046], [3.998, 11.014, 6.737], [6.756, 5.548, 8.903], [8.54, 1.863, 8.335], [2.429, 8.703, 11.28], [9.49, 10.694, 0.25], [3.936, 11.816, 12.624], [12.681, 11.35, 3.189], [12.026, 1.717, 9.595], [1.74, 7.848, 4.085], [9.203, 1.677, 12.545], [3.084, 0.062, 2.69], [2.715, 0.449, 9.672], [1.417, 4.475, 5.967], [12.89, 12.899, 0.119], [8.962, 6.084, 11.947], [7.103, 8.912, 6.851], [10.851, 3.272, 5.945], [1.37, 5.996, 0.816], [6.491, 11.737, 9.545]], "Si": [[10.613, 6.74, 10.485], [9.171, 4.098, 4.674], [0.353, 8.825, 10.334], [12.637, 3.718, 10.58], [7.211, 1.554, 6.496], [7.83, 7.115, 10.212], [2.797, 6.013, 4.981]]}}, "structure_relaxed_by_dft": {"cubic_cell_side_angstrom": 12.989, "positions_angstrom": {"Ga": [[8.441, 2.084, 1.956], [9.346, 7.649, 3.125], [0.199, 2.05, 0.717], [6.379, 1.125, 9.232], [3.616, 6.559, 1.345], [6.559, 11.247, 7.144], [10.316, 12.699, 0.593], [8.621, 11.092, 2.594], [3.503, 0.35, 7.094], [6.68, 0.673, 12.707]], "Ge": [[4.023, 11.131, 9.837], [0.881, 0.041, 10.937], [5.372, 8.385, 5.387], [8.182, 3.706, 10.366], [1.897, 11.652, 4.688], [11.448, 0.273, 4.813], [12.257, 7.272, 4.545], [11.535, 9.795, 4.932], [3.999, 9.755, 3.505], [6.291, 11.153, 12.855], [5.291, 0.386, 3.653], [4.586, 6.513, 10.168], [0.537, 10.568, 7.794], [2.408, 4.405, 12.47], [2.371, 2.058, 3.802], [2.363, 9.878, 0.269], [6.534, 6.789, 3.944], [12.603, 4.553, 4.159]], "S": [[0.325, 8.207, 8.258], [9.531, 3.993, 2.448], [9.605, 0.24, 2.916], [5.361, 1.91, 7.274], [9.269, 9.7, 4.289], [1.668, 0.87, 5.81], [11.973, 3.691, 12.714], [7.406, 7.398, 2.001], [7.383, 3.082, 4.951], [12.159, 7.712, 11.687], [7.831, 12.662, 5.843], [12.738, 10.851, 10.072], [11.395, 7.421, 2.393], [9.488, 7.987, 9.264], [8.657, 6.201, 5.003], [4.27, 8.708, 1.312]], "Se": [[11.181, 11.074, 6.912], [6.086, 8.373, 10.87], [4.108, 6.812, 6.706], [4.492, 5.372, 3.364], [4.665, 5.296, 12.511], [6.048, 1.987, 1.78], [6.178, 11.252, 2.553], [2.531, 2.169, 0.193], [12.902, 2.084, 3.174], [11.154, 4.884, 9.36], [1.61, 4.535, 10.255], [5.878, 2.423, 11.103], [4.296, 11.245, 6.358], [6.882, 5.426, 9.037], [8.64, 1.914, 8.382], [2.492, 8.513, 11.153], [9.378, 10.541, 0.425], [3.839, 11.748, 12.336], [12.538, 11.48, 3.444], [12.256, 1.533, 9.675], [1.693, 7.851, 4.002], [9.082, 1.535, 12.641], [2.987, 12.752, 2.664], [3.114, 0.469, 9.391], [1.594, 4.424, 5.743], [12.645, 12.737, 0.323], [8.966, 6.212, 12.1], [7.075, 8.951, 6.924], [10.955, 3.639, 5.845], [1.403, 5.803, 1.113], [6.635, 11.777, 9.524]], "Si": [[10.626, 6.747, 10.594], [9.216, 4.136, 4.531], [0.404, 8.769, 10.267], [12.545, 3.549, 10.67], [7.379, 1.622, 6.507], [7.829, 7.101, 10.292], [2.845, 6.134, 4.965]]}}, "run_times": ["a learned potential's quench at 0.5 K/ps in LAMMPS, 4 melts to a run, 4 runs (400 atoms): 7,208 to 7,496 s each on 4 vCPUs (AMD EPYC).", "a learned potential's quench of 6 small cells in LAMMPS (81 atoms): 258 s on 4 vCPUs (AMD EPYC).", "r²SCAN-D3 relaxation, 6 runs (81 to 83 atoms): 94 to 303 s each on 16 vCPUs (Intel Xeon).", "r²SCAN-D3 single point, 6 runs (81 to 83 atoms): 13 to 29 s each on 16 vCPUs (Intel Xeon).", "HSE06 single point, 6 runs (81 to 83 atoms): 193 to 297 s each on 16 vCPUs (Intel Xeon)."]}